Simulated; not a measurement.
{"formula": "RaHgBr4", "space_group": "I4_1/amd", "property": "orbital make-up of the electronic states", "method": {"name": "r²SCAN+rVV10, with Löwdin's projections of the states", "program": "our DFT code", "known_error": "In our tests on 61 crystals, our DFT code and VASP agreed within 0.05 eV on a centre and 1 point on a share nine times in ten, but another choice of orbitals often changes a share by 10 to 60% of itself, and typically moves a centre by 0.1 eV, or by 0.3 for an early metal's d and 0.7 for a metal's p."}, "notes": ["Our DFT code projects the states on free atoms' orbitals, made orthogonal by Löwdin's method, and our own script averages over energy, so counts and shares are approximate.", "A shell's centre is the mean energy of the middle 80% of its filled states, over all its element's atoms, and its marks are the means around their 10% and 90% points. Its count includes its share of the bonds, so a formally empty shell has one too.", "Energies are from the valence-band top, and states are counted down to −17 eV. A shell may have gaps between its marks, so its centre is a mean and needn't be a level. Weight in a distant band can pull a mark far out, and the centre too.", "The shares of the highest filled and the lowest empty state are means over any states that are degenerate with them. Those within 0.3 eV can differ, since a flatter band nearby can outweigh that state.", "The empty d shell of Ra is projected on for the shares, and not for the counts.", "The d shell of Ra is wide enough to take in part of the neighbours' states, so its weight in the filled states can be too high.", "These states are calculated without spin–orbit coupling, which would split Br 4p and Hg 5d.", "The remaining notes are on the crystal's structure and ground state.", "Nearly all the compounds of Ra from which the hull is built are copies of like elements' compounds, so a missing competing phase is likelier than usual.", "The gap of a halide in r²SCAN+rVV10 is typically 25 to 35% too narrow, by our tests.", "With spin–orbit coupling a gap in r²SCAN+rVV10 is usually too narrow, so it needn't be nearer the real one than the gap without."], "caution": "Some of these results are doubtful; see the notes after them.", "values": {"filled_shells": {"Hg 5d": {"electrons_per_atom": 10.0, "centre_eV": -5.24, "lower_mark_eV": -5.4, "upper_mark_eV": -3.7}, "Br 4p": {"electrons_per_atom": 5.7, "centre_eV": -0.93, "lower_mark_eV": -2.9, "upper_mark_eV": -0.2}}, "shares_within_0.3_eV_of_the_valence_band_top_percent": {"Br 4p": 91, "Hg 5d": 6, "Ra 6d": 1, "the rest": 2}, "shares_within_0.3_eV_of_the_conduction_band_bottom_percent": {"Br 4p": 24, "Ra 6d": 6, "the rest": 71}, "shares_of_the_highest_filled_state_percent": {"Br 4p": 90, "Hg 5d": 8, "the rest": 2}, "shares_of_the_lowest_empty_state_percent": {"Br 4p": 19, "Ra 6d": 5, "the rest": 75}}, "structure": {"origin_choice": 2, "cell": {"a": 10.473, "c": 9.225}, "sites": [["Ra", "4a", 0, 0.75, 0.125], ["Hg", "4b", 0, 0.25, 0.375], ["Br", "16h", 0, 0.0649, 0.1819]], "relaxed_in": "r²SCAN+rVV10", "starting_structure": "a guess, made by putting other elements into a known structure and scaling its cell"}, "ground_state": {"method": "r²SCAN+rVV10", "program": "our DFT code", "energy_above_hull_meV_per_atom": 94, "magnetic_order": "none"}, "notes_on_the_results": {"notes": ["The rest of the states lies in shells that aren't named, such as most elements' outer s, or in no orbital, as between the atoms. At the conduction-band bottom it is so large that the named shells are a poor description. Most metals' empty p shells aren't projected on, so their neighbours' counts and shares take in part of that weight."]}, "run_times": {"this_property": ["Our DFT code, r²SCAN+rVV10 single point with density of states, 2 runs (12 atoms, 4×4×4 k-mesh, 8×8×8 k-mesh for the density of states): 39 to 44 s each on 16 vCPUs (Intel Xeon).", "Of these, the runs added for the analysis of the shells (methods run: r²SCAN+rVV10) used 10 vCPU-minutes.", "Of these, the runs added for the analysis of the band edges (methods run: r²SCAN+rVV10) used 12 vCPU-minutes.", "A calculation may also rest on runs that weren't added for it."]}}